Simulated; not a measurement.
{"formula": "FrH2AsO4", "space_group": "Fdd2", "property": "relaxed structure and formation energy", "method": {"name": "r²SCAN", "program": "dft", "known_error": "On oxides and halides in our tests, it missed measured formation enthalpies by 0.07 eV per atom and volumes by 1% on average."}, "notes": ["A learned potential took the relaxation's first steps, and DFT finished it. No distortion of lower symmetry was looked for, except any that an order of spins or orbitals brings, so the crystal may be unstable against one.", "The values with spin–orbit coupling rest on a further run, with no atom moved. All the others leave it out.", "The hull is built from a list of measured and predicted phases of these elements, in the same method. Most of those were relaxed by a learned potential and then loosely by DFT, which in a few left the potential's cell as it was.", "The formation energy leaves out zero-point energy, which matters with so much hydrogen.", "A label such as O1 counts that element's sites, in the structure's order.", "Our list of phases has no other structure of this formula, so none was compared.", "Nearly all the compounds of Fr from which the hull is built are copies of like elements' compounds, so a missing competing phase is likelier than usual.", "Francium has no stable isotope, so this crystal is radioactive.", "The gap in r²SCAN is typically 20 to 30% too narrow, by our tests."], "structure": {"cell": {"a": 11.194, "b": 11.837, "c": 8.066}, "sites": [["Fr", "8a", 0, 0, 0], ["H", "16b", 0.073, 0.2067, 0.6346], ["As", "8a", 0, 0, 0.5195], ["O", "16b", 0.0247, 0.3831, 0.1279], ["O", "16b", 0.1196, 0.0242, 0.3871]], "relaxed_in": "r²SCAN", "before_relaxation": {"source": "a guess, made by putting other elements into another crystal's structure, with its cell estimated from like compounds, by learned potentials and a fit to DFT's volumes", "space_group": "Fdd2", "cell": {"a": 11.34, "b": 11.795, "c": 8.053}, "sites": [["Fr", "8a", 0, 0, 0], ["H", "16b", 0.0733, 0.2085, 0.635], ["As", "8a", 0, 0, 0.5213], ["O", "16b", 0.0262, 0.382, 0.1312], ["O", "16b", 0.1182, 0.0256, 0.3858]]}}, "values": {"formation_energy_eV_per_atom": -1.448, "energy_above_hull_meV_per_atom": 0, "band_gap_eV": 4.64, "gap_is_direct": true, "least_direct_gap_eV": 4.64, "density_g_per_cm3": 4.52, "volume_Å3_per_atom": 16.7, "magnetic_order": "none", "formation_energy_with_spin_orbit_eV_per_atom": -1.447, "band_gap_with_spin_orbit_eV": 4.63, "least_direct_gap_with_spin_orbit_eV": 4.63, "dimensions_of_bonding": 3, "is_polar": true, "nearest_neighbours_Å": {"H–O": 1.02, "As–O": 1.66, "Fr–O": 3.13}, "neighbours": {"Fr": "8 O at 3.13 to 3.41 Å", "H": "1 O at 1.02 Å, facing 1 O at 1.53 Å (O–H···O 173°)", "As": "4 O (2 at 1.66 and 2 at 1.74 Å) [AsO₄ tetrahedron, angles 104 to 116°]", "O1": "1 H at 1.53 Å (bonded to another atom), 1 As at 1.66 Å and 2 Fr at 3.13 and 3.32 Å", "O2": "1 H at 1.02 Å, 1 As at 1.74 Å and 2 Fr at 3.24 and 3.41 Å"}, "lowest_mixture_of_other_formulas": [{"formula": "Fr2HAsO4·2H2O", "space_group": "P2_1/c", "share_of_atoms": 0.7, "formation_energy_eV_per_atom": -1.411, "structure_is_by_analogy": true}, {"formula": "FrAs3O8", "space_group": "C2/c", "share_of_atoms": 0.3, "formation_energy_eV_per_atom": -1.439, "structure_is_by_analogy": true}], "energy_above_that_mixture_meV_per_atom": -28}, "notes_on_the_results": {"notes": ["The formation energy is relative to bcc Fr (a calculated form, as the solid has never been made), H₂ molecules, black As (not its usual form) and O₂ molecules.", "The relaxed crystal is itself among the listed phases, one built by analogy with a form of CsH₂AsO₄.", "No moments survive from a start with parallel spins.", "The band gap is direct, at Γ."]}, "run_times": {"relaxation_and_ground_state": ["The learned potential PET-MAD, first guess at the structure, which DFT may not use (16 atoms): 16 s on 4 vCPUs (AMD EPYC).", "r²SCAN single point, 3 runs (16 atoms): from 20 s (3×3×3 k-mesh) to 58 s (32 k-points, spin-polarised) on 4 vCPUs (Intel Xeon), summing to 2.2 min.", "r²SCAN relaxation (16 atoms, 32 k-points, 9 steps): 2.6 min on 4 vCPUs (Intel Xeon).", "r²SCAN single point with band energies (16 atoms, 32 k-points, bands at 50 k-points): 9 s on 16 vCPUs (AMD EPYC).", "r²SCAN single point with band energies (16 atoms, 32 k-points, bands at 4 k-points): 25 s on 4 vCPUs (Intel Xeon).", "r²SCAN+SOC single point with band energies (16 atoms, 3×3×3 k-mesh, bands at 9 k-points): 23 s on 16 vCPUs (AMD EPYC).", "Together these used 30 vCPU-minutes."]}}